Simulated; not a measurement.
{"material": "F-43m NbFeSb(110) on Pnma Ca₂Si(011)", "family": "junctions of semiconductors and insulators", "design": {"substrate": "Ca2Si", "film": "NbFeSb", "fit": 1}, "method": "One abrupt interface between two stoichiometric slabs in vacuum, at 0 K, with the film strained to the substrate. Indices are on the axes of each space group's standard setting. Each crystal was relaxed beforehand in r²SCAN+rVV10 in VASP. The learned potential PET-MAD ranked its faces and endings, and with D3 chose the arrangement, and but for magnetic metals and some other magnets set the film's thinning and inner displacements and each slab's far face, which DFT holds as they are. r²SCAN+rVV10 in our DFT code (PAW, 480 eV, dipole correction) relaxed up to 6 Å on each side of the interface, and the same atoms of each slab alone, for up to three pairs of endings. The values are those of the pair with the highest work of separation less the cost of its two cuts, which is the potential's less what the bare slabs gain in DFT. Band edges are those of the unstrained bulk crystals in HSE06, plus any spin–orbit shift from r²SCAN in VASP, lined up by the atoms' potentials in each slab's middle, and followed to the interface along any field there.", "check_against_measurements": {"summary": "The valence offsets were compared with published measurements on 103 pairs, whatever face was measured, and the conduction offsets on 40, many of them derived from measured gaps. They were 0.91 and 0.93 eV off (root mean square). Half of the valence offsets were within 0.38 eV, but 19 missed by over 1 eV, and the worst by 3.9 eV. Sorted afterwards, those with a face that is said to be made neutral by a partly filled plane, or with a warning of a field, did no better than predicting no change, and those with a gap of over 6 eV were about 1.2 eV off. The work and the dipole are unchecked. About a fifth of the library was added after this comparison: most of its magnets, ordered alloys and semimetals, every crystal of over 24 atoms, and those with Pr, Nd or a noble gas.", "properties": {"valence offset": {"bar": "missed, with a mean error in a change of 0.92 eV, against a bar of 0.35 and 1.76 for predicting no change", "least_change_taken_as_resolved": "0.95 eV"}, "conduction offset": {"bar": "missed, with a mean error in a change of 0.70 eV, against a bar of 0.35 and 1.42 for predicting no change", "least_change_taken_as_resolved": "0.95 eV"}}}, "known_limit": "Our DFT code often warns that a k-mesh, which is shifted off Γ, lacks the crystal's symmetry. For 107 bulk crystals with that warning, the HSE06 gaps were within 0.1 eV of VASP's. Its effect on the slabs is untested.", "warnings": ["Nothing tests how far the two crystals would react in time, or whether this interface could be grown. Other faces, endings or oxygen contents can give very different values."], "caution": "Some of these results are doubtful; see the notes after them.", "substrate": {"formula": "Ca2Si", "space_group": "Pnma", "lattice_lengths_A": [7.59, 4.809, 8.998], "face": "(011)", "cells_in_the_ending": 1, "outer_planes_before_relaxing": "Ca₂, Ca₂Si₂ at 1.1 Å, Ca₂Si₂ at 2.5 Å", "on_the_relaxed_bare_face": "each element's outermost atom lies at a depth of 0.0 Å for Ca and 0.9 Å for Si", "hse06_gap_eV": 0.68, "r2scan_rvv10_gap_without_spin_orbit_coupling_eV": 0.5, "spin_orbit_coupling_included": false, "bare_ionisation_energy_eV": 2.51, "bare_electron_affinity_eV": 1.84}, "film": {"formula": "NbFeSb", "space_group": "F-43m", "lattice_lengths_A": [5.91, 5.91, 5.91], "face": "(110)", "cells_in_the_ending": 1, "outer_planes_before_relaxing": "NbFeSb, NbFeSb at 2.1 Å", "on_the_relaxed_bare_face": "each element's outermost atom lies at a depth of 0.0 Å for Sb, 0.3 Å for Nb and 0.3 Å for Fe", "note": "The lattice lengths are the unstrained crystal's, and the bare levels the strained film's.", "hse06_gap_eV": 1.26, "r2scan_rvv10_gap_without_spin_orbit_coupling_eV": 0.75, "spin_orbit_coupling_included": true, "bare_ionisation_energy_eV": 4.73, "bare_electron_affinity_eV": 3.47}, "fit": "3 cells of NbFeSb(110) on 1 of Ca₂Si(011), with [1-1-2] along [100], in 77.4 Å² and 171 atoms; the film is strained by +4.9% and −0.3% in the plane and −1.6% along its normal", "values": {"valence_offset_eV": -0.46, "conduction_offset_eV": 0.12, "work_of_separation_J_per_m2": 1.98, "shortest_distance_across_A": 2.52, "interface_dipole_eV": 1.75, "alignment": "between types I and II, as the two conduction edges are nearly level"}, "standard_errors": {}, "definitions": {"valence_offset_eV": "The film's valence edge less the substrate's.", "conduction_offset_eV": "The film's conduction edge less the substrate's.", "work_of_separation_J_per_m2": "The energy to part the interface into two relaxed slabs, with the film still strained.", "shortest_distance_across_A": "The shortest distance between an atom of the substrate and one of the film.", "interface_dipole_eV": "How far joining raises the film's levels against the substrate's, from where a common vacuum level puts them."}, "search": ["the learned potential PET-MAD, with D3's dispersion, relaxed 32 placings, and has a work of separation of 1.97 J/m² for this one", "Ca₂Si ends, before relaxing and in one cell of its face, in Ca₂, Ca₂Si₂ at 1.1 Å, Ca₂Si₂ at 2.5 Å", "NbFeSb ends, before relaxing and in one cell of its face, in NbFeSb, NbFeSb at 2.1 Å"], "other_endings": [], "bonding": "shortest distance across 2.52 Å (Fe–Si, the film's atom first); contacts within 1.17 times their covalent radii and 0.7 Å of both atoms' shortest: Fe–Si 1.3 per nm² at 2.52 Å, Nb–Si 2.6 per nm² at 2.65–2.70 Å, Fe–Ca 3.9 per nm² at 2.71–3.19 Å, Sb–Ca 6.5 per nm² at 2.87–3.30 Å, Sb–Si 1.3 per nm² at 2.87 Å, Nb–Ca 5.2 per nm² at 3.20–3.42 Å", "structure": {"cell_A": [[7.59, 0.0, 0.0], [0.0, 10.203, 0.0], [0.0, 0.0, 60.48]], "symbols": "Ca Ca Ca Ca Si Si Si Si Ca Ca Ca Ca Ca Ca Ca Ca Si Si Si Si Ca Ca Ca Ca Ca Ca Ca Ca Si Si Si Si Ca Ca Ca Ca Ca Ca Ca Ca Si Si Si Si Ca Ca Ca Ca Ca Ca Ca Ca Si Si Si Si Ca Ca Ca Ca Ca Ca Ca Ca Si Si Si Si Ca Ca Ca Ca Nb Fe Sb Nb Fe Sb Nb Fe Sb Nb Fe Sb Nb Fe Sb Nb Fe Sb Nb Fe Sb Nb Fe Sb Nb Fe Sb Nb Fe Sb Nb Fe Sb Nb Fe Sb Nb Fe Sb Nb Fe Sb Nb Fe Sb Nb Fe Sb Nb Fe Sb Nb Fe Sb Nb Fe Sb Nb Fe Sb Nb Fe Sb Nb Fe Sb Nb Fe Sb Nb Fe Sb Nb Fe Sb Nb Fe Sb Nb Fe Sb Nb Fe Sb Nb Fe Sb Nb Fe Sb Nb Fe Sb Nb Fe Sb Nb Fe Sb", "substrate_atoms": 72, "positions_from_the_learned_potential_A": [[3.22, 3.83, 6.94], [0.57, 8.94, 6.95], [5.1, 6.7, 7.64], [6.28, 1.59, 7.64], [1.71, 1.43, 7.89], [2.09, 6.53, 7.89], [5.49, 4.1, 9.02], [5.89, 9.21, 9.02], [2.96, 9.15, 9.06], [0.84, 4.05, 9.06], [3.78, 2.07, 10.28], [0.02, 7.17, 10.29], [3.61, 5.92, 10.76], [0.19, 0.82, 10.76], [4.97, 9.04, 11.89], [6.42, 3.94, 11.89], [1.87, 3.71, 12.01], [1.92, 8.81, 12.01], [5.72, 6.5, 13.25], [5.67, 1.4, 13.25], [2.62, 1.17, 13.37], [1.17, 6.27, 13.37], [3.94, 4.25, 14.45], [7.44, 9.35, 14.45], [3.65, 8.22, 15.06], [0.15, 3.12, 15.06], [4.97, 1.11, 16.13], [6.42, 6.21, 16.13], [1.87, 5.98, 16.25], [1.92, 0.88, 16.25], [5.72, 8.76, 17.49], [5.67, 3.66, 17.49], [2.62, 3.43, 17.61], [1.17, 8.53, 17.61], [3.94, 6.52, 18.69], [7.44, 1.42, 18.69], [3.65, 0.28, 19.3], [0.15, 5.39, 19.3], [4.97, 3.37, 20.37], [6.42, 8.47, 20.37], [1.87, 8.24, 20.5], [1.92, 3.14, 20.5], [5.72, 0.83, 21.73], [5.67, 5.93, 21.73], [2.62, 5.7, 21.86], [1.17, 0.6, 21.86], [3.94, 8.79, 22.93], [7.44, 3.69, 22.93], [3.65, 2.55, 23.54], [0.15, 7.65, 23.54], [4.97, 5.64, 24.61], [6.42, 0.54, 24.61], [1.87, 0.31, 24.74], [1.92, 5.41, 24.74], [5.72, 3.09, 25.97], [5.67, 8.2, 25.97], [2.63, 7.93, 26.09], [1.08, 2.87, 26.05], [3.95, 0.86, 26.95], [7.41, 5.86, 27.28], [3.71, 4.75, 27.61], [0.1, 9.95, 27.63], [4.68, 7.96, 29.15], [7.47, 3.1, 30.22], [2.17, 2.46, 28.67], [1.86, 7.5, 28.88], [5.32, 5.32, 30.39], [6.46, 0.2, 30.43], [2.04, 10.15, 30.31], [2.46, 5.11, 30.79], [4.44, 2.28, 30.39], [7.32, 7.69, 30.81], [5.09, 4.15, 53.25], [0.03, 3.24, 53.18], [0.03, 5.87, 53.54], [1.26, 4.11, 51.39], [1.33, 6.69, 51.33], [6.3, 2.42, 51.26], [5.06, 4.12, 49.23], [0.02, 3.26, 49.22], [7.58, 5.83, 49.29], [1.26, 4.12, 47.2], [1.28, 6.66, 47.2], [3.77, 5.82, 47.2], [5.06, 4.12, 45.14], [0.02, 3.26, 45.14], [7.57, 5.82, 45.14], [1.26, 4.12, 43.08], [1.28, 6.66, 43.08], [6.3, 2.42, 43.09], [5.06, 4.12, 41.03], [0.02, 3.26, 41.03], [7.57, 5.82, 41.03], [1.26, 4.12, 38.97], [1.28, 6.66, 38.97], [6.3, 2.42, 38.97], [5.05, 4.13, 36.92], [0.03, 3.24, 36.95], [7.57, 5.84, 36.9], [1.31, 4.09, 34.92], [1.35, 6.7, 34.91], [6.28, 2.41, 34.91], [5.24, 4.24, 32.83], [0.06, 3.25, 33.01], [0.15, 5.78, 32.87], [0.03, 0.75, 53.25], [2.56, 10.04, 53.18], [2.56, 2.47, 53.54], [3.79, 0.71, 51.39], [3.86, 3.29, 51.33], [1.24, 9.23, 51.26], [0.0, 0.72, 49.23], [2.55, 10.06, 49.22], [2.52, 2.43, 49.29], [3.79, 0.72, 47.2], [3.81, 3.26, 47.2], [6.3, 2.42, 47.2], [7.59, 0.72, 45.14], [2.55, 10.06, 45.14], [2.51, 2.42, 45.14], [3.79, 0.72, 43.08], [3.81, 3.26, 43.08], [1.24, 9.22, 43.09], [7.59, 0.72, 41.03], [2.55, 10.06, 41.03], [2.51, 2.42, 41.03], [3.79, 0.72, 38.97], [3.81, 3.26, 38.97], [1.24, 9.22, 38.97], [7.58, 0.72, 36.93], [2.55, 10.06, 36.94], [2.52, 2.4, 36.93], [3.79, 0.72, 34.83], [3.83, 3.27, 34.91], [1.21, 9.24, 34.9], [0.03, 0.79, 32.84], [2.52, 10.05, 32.95], [2.54, 2.48, 32.76], [2.56, 7.55, 53.25], [5.09, 6.64, 53.18], [5.09, 9.27, 53.54], [6.32, 7.51, 51.39], [6.39, 10.1, 51.33], [3.77, 5.82, 51.26], [2.53, 7.52, 49.23], [5.08, 6.66, 49.22], [5.05, 9.23, 49.29], [6.32, 7.52, 47.2], [6.34, 10.06, 47.2], [1.24, 9.22, 47.2], [2.53, 7.52, 45.14], [5.08, 6.66, 45.14], [5.04, 9.22, 45.14], [6.32, 7.52, 43.08], [6.34, 10.06, 43.08], [3.77, 5.82, 43.09], [2.53, 7.52, 41.03], [5.08, 6.66, 41.03], [5.04, 9.22, 41.03], [6.32, 7.52, 38.97], [6.34, 10.06, 38.97], [3.77, 5.82, 38.97], [2.54, 7.52, 36.93], [5.09, 6.67, 36.9], [5.04, 9.23, 36.89], [6.3, 7.54, 34.78], [6.32, 10.05, 34.78], [3.8, 5.83, 34.84], [2.59, 7.63, 32.88], [5.05, 6.61, 32.69], [5.01, 9.3, 32.58]], "relaxed_positions_A": [[3.22, 3.83, 6.94], [0.57, 8.94, 6.95], [5.1, 6.7, 7.64], [6.28, 1.59, 7.64], [1.71, 1.43, 7.89], [2.09, 6.53, 7.89], [5.49, 4.1, 9.02], [5.89, 9.21, 9.02], [2.96, 9.15, 9.06], [0.84, 4.05, 9.06], [3.78, 2.07, 10.28], [0.02, 7.17, 10.29], [3.61, 5.92, 10.76], [0.19, 0.82, 10.76], [4.97, 9.04, 11.89], [6.42, 3.94, 11.89], [1.87, 3.71, 12.01], [1.92, 8.81, 12.01], [5.72, 6.5, 13.25], [5.67, 1.4, 13.25], [2.62, 1.17, 13.37], [1.17, 6.27, 13.37], [3.94, 4.25, 14.45], [7.44, 9.35, 14.45], [3.65, 8.22, 15.06], [0.15, 3.12, 15.06], [4.97, 1.11, 16.13], [6.42, 6.21, 16.13], [1.87, 5.98, 16.25], [1.92, 0.88, 16.25], [5.72, 8.76, 17.49], [5.67, 3.66, 17.49], [2.62, 3.43, 17.61], [1.17, 8.53, 17.61], [3.94, 6.52, 18.69], [7.44, 1.42, 18.69], [3.65, 0.28, 19.3], [0.15, 5.39, 19.3], [4.97, 3.37, 20.37], [6.42, 8.47, 20.37], [1.87, 8.24, 20.5], [1.92, 3.14, 20.5], [5.72, 0.83, 21.73], [5.67, 5.93, 21.73], [2.62, 5.7, 21.86], [1.17, 0.6, 21.86], [3.94, 8.79, 22.93], [7.44, 3.69, 22.93], [3.65, 2.55, 23.54], [0.15, 7.65, 23.54], [4.97, 5.64, 24.61], [6.42, 0.54, 24.61], [1.87, 0.31, 24.74], [1.92, 5.41, 24.74], [5.72, 3.09, 25.97], [5.67, 8.2, 25.97], [2.64, 7.94, 26.09], [1.09, 2.87, 26.05], [3.96, 0.87, 26.95], [7.41, 5.89, 27.25], [3.7, 4.76, 27.61], [0.09, 9.95, 27.63], [4.69, 7.97, 29.23], [7.48, 3.07, 30.19], [2.19, 2.46, 28.67], [1.87, 7.49, 28.89], [5.32, 5.34, 30.52], [6.47, 0.22, 30.47], [2.06, 10.17, 30.31], [2.44, 5.11, 30.86], [4.46, 2.33, 30.39], [7.38, 7.77, 30.92], [5.1, 4.14, 53.27], [0.03, 3.23, 53.2], [0.04, 5.85, 53.56], [1.26, 4.09, 51.4], [1.34, 6.68, 51.35], [6.3, 2.41, 51.28], [5.07, 4.11, 49.24], [0.03, 3.24, 49.24], [7.59, 5.81, 49.31], [1.27, 4.1, 47.22], [1.29, 6.64, 47.22], [3.78, 5.81, 47.22], [5.06, 4.1, 45.16], [0.02, 3.24, 45.16], [7.57, 5.81, 45.16], [1.27, 4.1, 43.1], [1.29, 6.64, 43.1], [6.31, 2.4, 43.1], [5.06, 4.1, 41.05], [0.02, 3.24, 41.05], [7.57, 5.81, 41.05], [1.27, 4.1, 38.99], [1.29, 6.64, 38.99], [6.31, 2.4, 38.99], [5.06, 4.11, 36.94], [0.03, 3.22, 36.96], [7.57, 5.81, 36.92], [1.3, 4.06, 34.92], [1.34, 6.67, 34.92], [6.27, 2.36, 34.93], [5.17, 4.18, 32.9], [0.02, 3.22, 33.0], [0.09, 5.74, 32.92], [0.04, 0.73, 53.27], [2.56, 10.03, 53.2], [2.57, 2.45, 53.56], [3.79, 0.69, 51.4], [3.87, 3.28, 51.35], [1.24, 9.21, 51.28], [0.01, 0.71, 49.24], [2.56, 10.05, 49.24], [2.53, 2.41, 49.31], [3.8, 0.7, 47.22], [3.82, 3.24, 47.22], [6.31, 2.4, 47.22], [7.59, 0.7, 45.16], [2.55, 10.04, 45.16], [2.51, 2.4, 45.16], [3.8, 0.7, 43.1], [3.82, 3.24, 43.1], [1.25, 9.21, 43.1], [7.59, 0.7, 41.05], [2.55, 10.04, 41.05], [2.51, 2.4, 41.05], [3.8, 0.7, 38.99], [3.82, 3.24, 38.99], [1.25, 9.21, 38.99], [7.58, 0.7, 36.95], [2.54, 10.04, 36.95], [2.53, 2.39, 36.95], [3.77, 0.69, 34.85], [3.82, 3.25, 34.91], [1.19, 9.2, 34.93], [0.03, 0.75, 32.86], [2.5, 10.01, 32.98], [2.52, 2.44, 32.78], [2.57, 7.54, 53.27], [5.09, 6.63, 53.2], [5.1, 9.25, 53.56], [6.32, 7.49, 51.4], [6.4, 10.08, 51.35], [3.77, 5.81, 51.28], [2.54, 7.51, 49.24], [5.09, 6.65, 49.24], [5.06, 9.21, 49.31], [6.33, 7.5, 47.22], [6.35, 10.04, 47.22], [1.25, 9.21, 47.22], [2.53, 7.5, 45.16], [5.08, 6.64, 45.16], [5.04, 9.21, 45.16], [6.33, 7.5, 43.1], [6.35, 10.04, 43.1], [3.78, 5.81, 43.1], [2.53, 7.5, 41.05], [5.08, 6.64, 41.05], [5.04, 9.21, 41.05], [6.33, 7.5, 38.99], [6.35, 10.04, 38.99], [3.78, 5.81, 38.99], [2.54, 7.51, 36.95], [5.09, 6.65, 36.91], [5.04, 9.21, 36.92], [6.29, 7.52, 34.82], [6.3, 10.0, 34.8], [3.77, 5.81, 34.88], [2.58, 7.6, 32.89], [5.04, 6.57, 32.71], [4.99, 9.25, 32.63]], "largest_force_eV_per_A": 0.043}, "notes_on_the_results": {"warnings": ["Alone, the slab of NbFeSb has states deep in its gap, as a face that isn't fully reconstructed does. Its bare levels, the dipole and the work may therefore be far from a real surface's, and so may the line-up where the crystals hardly bond.", "The joined cell has next to no gap in r²SCAN, so the offsets depend on how the states there are filled.", "The joined cell has rearranged, moving an atom of Ca in Ca₂Si by 1.7 Å, and another search could end elsewhere."]}, "run_times": ["structure search with the learned potential PET-MAD and D3 (171 atoms): 235 s on 16 vCPUs (Intel Xeon).", "r²SCAN+rVV10 potentials and edges of a bulk crystal in our DFT code, 2 runs (3 to 12 atoms): 3 to 7 s each on 16 vCPUs (AMD EPYC).", "HSE06 band edges of a bulk crystal in our DFT code, 2 runs (3 to 12 atoms): 11 to 19 s each on 16 vCPUs (AMD EPYC, Intel Xeon).", "r²SCAN+rVV10 relaxation of a slab in our DFT code, 3 runs (72 to 171 atoms): 70 to 580 s each on 16 vCPUs (AMD EPYC, Intel Xeon).", "r²SCAN+rVV10 single point of a slab in our DFT code, 3 runs (72 to 171 atoms): 34 to 331 s each on 16 vCPUs (AMD EPYC)."]}